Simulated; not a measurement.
{"reaction": "SiH3CH3 + Br → SiH2CH3 + HBr", "what": "Abstraction in the gas: Br takes H from Si.", "about": "One reaction of two uncharged molecules in the gas. The first is a precursor for atomic layer or chemical vapour deposition, a fragment of one or the product of its earlier exchanges, and the other a co-reactant, etchant, by-product or radical that it may meet. Such reactions run where doses overlap, and are only analogues of those on a surface. The reaction was listed by rule, so the same pair may react faster in another way, and its molecules may never have been made. Each is taken as a monomer, though some, such as BH3 and many of Al's, dimerise. Formulas show which atoms are joined, and no multiple bonds.", "method": {"program": "PySCF 2.15.1, in Gaussian basis sets with density fitting. Elements beyond Kr have scalar-relativistic core potentials, and lighter ones no relativity.", "search": "The learned potential OrbMol-v2 searched each molecule's shapes, conformers and spins. It sought the path from random guesses with the bonds half made, and by drawing the free molecules together, and followed each saddle down on both sides. Isomers of one complex are taken to interconvert freely.", "structures": "The lowest few forms of each molecule and the lowest path's saddles were relaxed in ωB97X-D3(BJ), in def2-TZVP with def2-SVP on C and H. So were that path's intermediates, and the reactants' complex and the deepest one where the potential binds them by over 34 kJ/mol, in one whole spin. That functional also gave the harmonic vibrations (by finite differences), the dipoles, the Mayer bond orders and the Hirshfeld charges, whose free atoms are spherical, spin-restricted Hartree–Fock ones.", "energies": "Single points on those structures in def2-TZVPD, with no counterpoise correction. ωB97M-V is the main method, and each molecule has the spin that is lowest in it. Open shells are unrestricted, and so is a singlet saddle, pair's complex or molecule with a partly filled d shell, where ωB97X-D3(BJ) finds that lower. Those states were tested for stability only in that functional, from which the others start. The d⁰ molecules of Cr, Ru and Os were tested too, unless a doubt says otherwise, but are taken as open shells only where all four functionals prefer that by 8 kJ/mol or more, since exact exchange favours it. Other singlet molecules are restricted and untested. r²SCAN has no exact exchange, and usually puts barriers too low. Spin–orbit coupling is left out, but for the levels of free O, OH and halogen atoms, which are from separate first-order PBE0 runs in our DFT code.", "CCSD(T)": "On restricted Hartree–Fock orbitals with a frozen core, in def2-TZVPP, plus MP2's change on going to def2-QZVPP. It isn't extrapolated to a complete basis. Transition metals' outer s and p shells, and the d shells of Ga to Br and In to I, are correlated in these valence bases with no counterpoise correction, which overbinds their saddles and complexes (by up to 26 kJ/mol, or 39%, in a few tests in MP2).", "thermal_terms": "Ideal gases at 1 bar, of rigid rotors with unscaled harmonic vibrations, each in one conformer. The entropy of modes under about 100 cm⁻¹ is damped by Grimme's formula. All the methods share these terms.", "rates": "Transition-state theory from the free reactants over each saddle, with Eckart's tunnelling. That is in series with their meeting, as hard spheres 5 Å across, and with the products' parting, by detailed balance with such a meeting (or for a single product, with its falling apart at kT/h). They're forward rates, in the limit of high pressure, with any complex in a steady state. An error of 10 kJ/mol changes one eightfold at 300 °C. The shared entropies' error can be tenfold too, and isn't in the spread."}, "known_errors": ["Against measurements on small molecules, ωB97M-V missed three of our five marks. Its reaction enthalpies are off by 7 kJ/mol on average (8%) in 27 cases with no transition metal, which passed, and by 20 (24%) in 14 with one, which missed. Its 16 rates of abstraction are off threefold on average, which passed. Its 12 other rates are off twentyfold, and their changes between like cases by 106%, which missed. The worst are its only two of transition metals: Ti(NMe2)4 with NH3 is ten million times too slow, for no known reason, and Fe(CO)4 with H2, which changes spin, 20,000 times too fast. Its 20 activation energies are off by 7 kJ/mol (42%), which missed. In that order CCSD(T), which lacks that Ti case, is off by 6%, 16%, elevenfold, eightfold and 21%. Four more cases have no calculated rate. Nearly all the rates are of silanes and germanes, and none is of Mo, W, Ru, Rh or Ir, nor of an exchange between centres, a silylation, an addition to an oxo or a transfer of O.", "In 47 random cases with a rate, most of them small, a separate search from other random starts gave one over ten times higher in 1 (2%), by 300,000 times, and over ten times lower in 2.", "DFT refines only the potential's lowest saddle for a stage, unless that fails. "], "molecules": {"SiH3CH3": {"spin": "singlet", "reacting_bonds": ["Si–H 1.49 Å, order 0.95"], "charges_e": ["Si +0.31"], "dipole_D": 0.83, "symmetry_number": 3}, "Br": {"spin": "doublet", "dipole_D": 0.0, "symmetry_number": 1}, "SiH2CH3": {"spin": "doublet", "dipole_D": 0.93, "symmetry_number": 1}, "HBr": {"spin": "singlet", "reacting_bonds": ["Br–H 1.42 Å, order 0.99"], "charges_e": ["Br -0.10"], "dipole_D": 0.95, "symmetry_number": 1}}, "reaction_enthalpy_at_298_K_kJ_mol": {"ωB97M-V": 33.0, "PW6B95-D3(BJ)": 21.8, "PBE0-D3(BJ)": 11.4, "r²SCAN-D4": 5.4, "CCSD(T)": 22.5, "range": "27.6 kJ/mol, 147% of their mean size", "signs": "agree"}, "of_which_zero_point_kJ_mol": -9.5, "reaction_entropy_at_298_K_J_mol_K": 36.1, "ωB97M-V_reaction_free_energy_at_1_bar_kJ_mol": {"100 °C": 19.5, "200 °C": 15.8, "300 °C": 12.1, "400 °C": 8.4}, "paths": [{"whole_spin": "doublet", "tries": 64, "path": "The lowest found. A lower one may exist.", "stages": [{"no_barrier": "On the potential the free products can fall together into the reactants' complex with no barrier. ωB97X-D3(BJ) single points at 17 places on that approach, from +1 to -44 kJ/mol over those molecules in their lowest spins, show none over 4 kJ/mol, though one between two of them wouldn't show, and that functional and basis tend to bind more than ωB97M-V does."}]}], "rates": {"no_saddle": "The methods enter only by the reaction's free energy, so their agreement says nothing of the rate's error.", "°C": [100, 200, 300, 400], "log10_rate_constant_cm3_per_molecule_and_s": {"ωB97M-V": [-12.1, -11.1, -10.4, -10.0], "PW6B95-D3(BJ)": [-10.6, -10.0, -9.6, -9.5], "PBE0-D3(BJ)": [-9.6, -9.4, -9.4, -9.3], "r²SCAN-D4": [-9.4, -9.4, -9.3, -9.3], "CCSD(T)": [-10.7, -10.0, -9.7, -9.5], "range": [2.7, 1.7, 1.1, 0.7]}, "ωB97M-V_log10_chance_per_collision": [-2.7, -1.8, -1.1, -0.7], "ωB97M-V_limited_at_300_°C_by": "the products' parting, so this is only a ceiling, and the need to line up can make the real rate far lower"}, "run_times": ["search over shapes, conformers and spins, with the learned potential OrbMol-v2, 3 runs (2 to 8 atoms): 12 to 14 s each on 4 vCPUs (AMD EPYC, Intel Xeon).", "ωB97X-D3(BJ) relaxations and vibrations, and single points in four functionals, in PySCF, 4 runs (1 to 8 atoms): 7 to 79 s each on 4 vCPUs (AMD EPYC).", "search for a reaction's path, with the learned potential OrbMol-v2 (9 atoms): 68 s on 16 vCPUs (Intel Xeon).", "ωB97X-D3(BJ) single points along a path, in PySCF (9 atoms): 244 s on 4 vCPUs (AMD EPYC).", "CCSD(T) in a triple-zeta basis, and MP2 in that and a quadruple-zeta one, in PySCF, 4 runs (1 to 8 atoms): 5 to 99 s each on 4 vCPUs (AMD EPYC)."]}